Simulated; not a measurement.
{"property": "energy of slip along a plane", "host": "Au", "host_structure": "fcc", "slip": "slip by 1/6[1 1 -2] on (1 1 1)", "condition": "+2% of biaxial strain", "series": ["The slip by 1/6[1 1 -2] on (1 1 1) in fcc Au, by biaxial strain"], "definition": "It's the generalised stacking-fault energy: the excess over the perfect crystal, for each unit of area, as the crystal above a plane slips on that below. Its highest value is the unstable fault energy, and isn't a dislocation's Peierls barrier. On the straight path the atoms and the cell relax only along the normal. No atom relaxes along the vector, and the plane keeps its smallest cell, so a lower route may exist. The strain lies in the fault's plane, and the crystal is free along the normal.", "method": "r²SCAN, with plane waves and PAW, in a leaning periodic cell of 10 atoms with no vacuum, and one slip plane in its 23 Å. The learned potential PET-MAD mapped 77 shifts, up to 0.6 Å to either side of the straight path, in the unstrained neutral crystal. It found no route over 4% lower, and r²SCAN's top fell by under 2% when it was shaken and freed sideways. The plane waves faded out smoothly about a cutoff of 420 eV, with Gaussian smearing of 0.2 eV, and energies are taken to zero width. It was relaxed on 15×15×2 (generalised) k-points, and its energy is on 29×29×4 (generalised). The DFT code's search for lower electronic states ran on each final structure, and included magnetic ones. PBEsol, RPBE and LDA repeated the highest points and the end as single points on r²SCAN's structures, at 330, 330 and 330 eV. The structures were scaled by 0.990 for PBEsol, 1.018 for RPBE and 0.981 for LDA, which brings the pure host to that functional's own volume. There is no spin–orbit coupling, and no vibration or temperature. Neighbours are listed out to 3.56 Å, or to 1.22 times the nearest one's distance if that is more.", "known_errors": "The energy of slip hasn't been checked against measurements. Cells half as long again moved six curves' tops by 0.3% on average. A search on a wider grid, with about four times the points, found no lower unbroken path for any of 20 curves drawn at random. The effect of strain or of carriers hasn't been checked against measurements.", "geometry_r2SCAN": {"vector_in_the_printed_cells_ang": [1.487, 0.859, 0.0], "its_length_ang": 1.718, "gap_between_the_atomic_planes_ang": 2.314}, "straight_path": {"highest_energy_mJ_per_m2": {"r2SCAN": 128, "PBEsol": 149, "RPBE": 106, "LDA": 158}, "agreement": "The methods agree on the sign. They span 52, or 38% of their mean size.", "its_share_of_the_vector": 0.57, "steepest_slope_r2SCAN_GPa": 2.12, "curve_r2SCAN": {"share_of_the_vector": [0.1, 0.2, 0.3, 0.4, 0.5, 0.57, 0.6, 0.7, 0.8, 0.9, 1.0], "energy_mJ_per_m2": [15.4, 50.1, 84.5, 110, 124, 128, 127, 118, 100, 79.0, 67.8], "restoring_stress_GPa": [1.73, 2.09, 1.74, 1.13, 0.47, 0.01, -0.19, -0.8, -1.22, -1.09, 0.0], "expansion_along_the_normal_ang": [0.02, 0.05, 0.09, 0.11, 0.12, 0.13, 0.13, 0.12, 0.1, 0.09, 0.06], "shortest_distance_across_the_plane_ang": ["Au–Au 2.84", "Au–Au 2.83", "Au–Au 2.82", "Au–Au 2.82", "Au–Au 2.83", "Au–Au 2.83", "Au–Au 2.83", "Au–Au 2.84", "Au–Au 2.85", "Au–Au 2.87", "Au–Au 2.91"]}, "at_the_highest_point_r2SCAN": {"on_the_coarser_mesh_mJ_per_m2": 130, "nearest_inequivalent_atoms": [{"element": "Au", "height_ang": -3.53, "neighbours_ang": "3 Au at 2.884, 3 Au at 2.893, 6 Au at 2.975", "bader_charge_e": 0.0}, {"element": "Au", "height_ang": -1.2, "neighbours_ang": "2 Au at 2.830, 3 Au at 2.893, 6 Au at 2.975, 1 Au at 3.437", "bader_charge_e": 0.0}], "cell_ang": [[2.975, 0.0, 0.0], [1.487, 2.576, 0.0], [-0.64, 1.348, 23.269]], "atoms_ang": ["Au 1.487 0.859 1.093", "Au 2.975 1.717 3.408", "Au 1.487 2.576 5.723", "Au 1.487 0.859 8.040", "Au 2.975 1.717 10.368", "Au 2.335 3.066 12.773", "Au 2.335 1.348 15.101", "Au 0.848 2.207 17.418", "Au 2.335 3.066 19.733", "Au 2.335 1.348 22.048"]}}, "energy_at_the_straight_path's_end_mJ_per_m2": {"r2SCAN": 67.8, "PBEsol": 72.4, "RPBE": 53.9, "LDA": 78.6}, "perfect_crystal_r2SCAN": {"space_group": "Fm-3m (225)", "unstrained_cell_to_which_the_indices_refer": {"a_ang": 4.124, "b_ang": 4.124, "c_ang": 4.124, "alpha": 90.0, "beta": 90.0, "gamma": 90.0}, "bulk_modulus_at_fixed_shape_and_sites_GPa": 154, "stress_xx_yy_zz_GPa_tension_positive": [1.9, 1.9, 0.0], "atoms": [{"element": "Au", "neighbours_ang": "6 Au at 2.882, 6 Au at 2.975", "bader_charge_e": 0.0}]}, "run_times": ["r²SCAN relaxation of the perfect crystal, in the DFT code (1 atoms): 12 s on 8 vCPUs (AMD EPYC).", "a search of paths of slip on the learned potential PET-MAD (5 atoms): 28 s on 16 vCPUs (Intel Xeon).", "r²SCAN single points of the perfect crystal, in the DFT code (10 atoms): 145 s on 8 vCPUs (AMD EPYC).", "r²SCAN relaxations and single points along a slip, in the DFT code, 2 runs (10 atoms): 618 to 4,847 s each on 16 vCPUs (Intel Xeon).", "r²SCAN relaxations and single points along a slip, in the DFT code, in which at least one calculation stopped for want of memory (10 atoms): 1,177 s on 16 vCPUs (Intel Xeon).", "PBEsol search for the perfect crystal's volume, in the DFT code (1 atoms): 5 s on 8 vCPUs (AMD EPYC).", "PBEsol single points on r²SCAN's structures, in the DFT code (10 atoms): 144 s on 16 vCPUs (AMD EPYC).", "RPBE search for the perfect crystal's volume, in the DFT code (1 atoms): 5 s on 8 vCPUs (AMD EPYC).", "RPBE single points on r²SCAN's structures, in the DFT code (10 atoms): 200 s on 16 vCPUs (Intel Xeon 6975P-C).", "LDA search for the perfect crystal's volume, in the DFT code (1 atoms): 4 s on 8 vCPUs (AMD EPYC).", "LDA single points on r²SCAN's structures, in the DFT code (10 atoms): 135 s on 16 vCPUs (AMD EPYC)."]}